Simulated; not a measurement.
{"material": "amorphous Si₅₀La₃₀Ta₂₀ oxide", "family": "silicate, aluminate and oxynitride glasses", "design": {"Al": 0, "Mg": 0, "Sr": 0, "La": 30, "Y": 0, "Sc": 0, "Ta": 20, "Ti": 0, "nitrogen": 0}, "nominal_atomic_percent": {"Si": 16.95, "La": 10.17, "Ta": 6.78, "O": 66.1}, "method": "One small cell of this glass, which a learned potential quenched from the melt. r²SCAN in the DFT code relaxed the atoms without spin, in a cell whose volume the potential had set, and HSE06 was run on the result. A gap lies between a cell's highest filled and lowest empty levels at Γ, so tail and defect states count. The formation energy is from the elements' crystals and O₂ and N₂ molecules, with no correction. The quench is many orders of magnitude faster than any real melt's, and the glass has no hydrogen or pores, so a deposited film may be denser or lighter. This composition may crystallise or unmix when it is really melted.", "check_against_measurements": "None of these values has been checked against measurements.", "atoms_in_the_cell": {"La": 8, "O": 55, "Si": 14, "Ta": 6}, "shows_crystalline_order": false, "formation_energy_ev_per_atom": -3.191, "r2scan_gap_ev": 4.402, "hse06_gap_ev": 5.542, "relaxation": {"converged": true, "steps": 10, "energy_change_ev": -0.226, "largest_force_left_ev_per_angstrom": 0.029}, "structure_from_the_learned_potential": {"cubic_cell_side_angstrom": 10.702, "positions_angstrom": {"La": [[3.159, 6.986, 10.418], [7.614, 5.587, 6.389], [3.613, 0.031, 9.13], [0.762, 1.555, 6.692], [10.59, 1.184, 10.573], [7.385, 9.129, 5.707], [4.176, 7.53, 3.494], [6.982, 10.356, 1.592]], "O": [[1.551, 3.225, 2.584], [2.279, 0.335, 0.419], [6.025, 4.431, 7.809], [0.247, 8.071, 4.376], [7.71, 10.36, 8.028], [4.713, 1.673, 7.972], [6.24, 2.143, 1.823], [9.778, 8.894, 8.964], [2.572, 9.205, 4.47], [3.936, 2.829, 0.492], [6.77, 7.081, 4.674], [9.551, 3.13, 10.593], [10.508, 4.989, 3.286], [6.141, 5.555, 2.76], [10.322, 2.579, 4.489], [1.498, 2.818, 8.666], [9.602, 1.544, 8.241], [4.671, 8.455, 9.143], [8.163, 4.139, 2.464], [0.658, 8.626, 6.905], [7.254, 8.435, 9.804], [6.344, 4.024, 5.136], [2.789, 0.537, 6.248], [9.118, 7.387, 6.15], [6.585, 7.404, 7.483], [0.746, 6.11, 6.148], [5.773, 6.17, 9.74], [5.153, 9.53, 4.982], [8.609, 6.716, 2.786], [6.331, 8.149, 2.326], [6.218, 3.483, 10.29], [3.452, 0.364, 2.866], [8.076, 10.082, 3.679], [2.443, 5.351, 8.234], [7.25, 2.213, 7.12], [9.547, 1.007, 2.088], [5.471, 0.742, 10.574], [3.771, 3.799, 6.461], [1.595, 3.916, 5.107], [3.524, 6.412, 5.386], [4.47, 3.639, 2.954], [1.659, 8.267, 9.393], [8.549, 10.534, 10.569], [3.52, 8.827, 1.38], [2.143, 4.639, 10.663], [5.032, 1.635, 5.101], [0.014, 5.0, 9.109], [7.631, 2.078, 3.944], [8.92, 0.52, 5.967], [0.293, 0.054, 4.529], [3.219, 5.881, 1.945], [1.096, 10.636, 8.523], [9.635, 5.583, 0.739], [1.197, 9.602, 2.342], [8.111, 5.041, 9.253]], "Si": [[9.252, 5.305, 2.285], [6.493, 4.724, 9.327], [1.027, 9.434, 3.964], [1.521, 4.338, 9.174], [9.485, 4.637, 10.114], [2.633, 10.155, 1.725], [7.028, 6.885, 3.065], [8.354, 9.545, 9.333], [0.637, 9.073, 8.466], [0.007, 7.518, 5.901], [0.602, 3.686, 3.848], [8.345, 1.09, 7.38], [5.462, 2.27, 0.391], [6.06, 7.654, 8.978]], "Ta": [[5.375, 2.77, 6.665], [3.862, 0.15, 4.776], [9.167, 0.996, 3.886], [6.466, 3.567, 3.257], [3.077, 4.001, 1.741], [2.5, 5.215, 6.271]]}}, "structure_relaxed_by_dft": {"cubic_cell_side_angstrom": 10.702, "positions_angstrom": {"La": [[3.149, 6.979, 10.413], [7.624, 5.628, 6.32], [3.581, 0.002, 9.111], [0.724, 1.494, 6.674], [10.592, 1.217, 10.552], [7.369, 9.161, 5.708], [4.149, 7.549, 3.507], [7.08, 10.375, 1.594]], "O": [[1.604, 3.228, 2.636], [2.291, 0.332, 0.365], [6.149, 4.403, 7.788], [0.254, 8.076, 4.334], [7.742, 10.293, 8.038], [4.563, 1.779, 7.985], [6.271, 2.149, 1.789], [9.797, 8.797, 8.922], [2.562, 9.219, 4.379], [3.953, 2.802, 0.521], [6.652, 7.089, 4.654], [9.628, 3.181, 10.701], [10.596, 5.032, 3.31], [6.198, 5.514, 2.693], [10.298, 2.598, 4.447], [1.451, 2.849, 8.641], [9.545, 1.6, 8.28], [4.697, 8.439, 9.169], [8.27, 4.111, 2.609], [0.657, 8.657, 6.856], [7.278, 8.381, 9.813], [6.399, 4.022, 5.095], [2.775, 0.433, 6.251], [9.087, 7.483, 6.082], [6.587, 7.405, 7.477], [0.654, 6.113, 6.16], [5.775, 6.131, 9.722], [5.125, 9.562, 4.879], [8.613, 6.702, 2.928], [6.344, 8.136, 2.297], [6.218, 3.458, 10.257], [3.398, 0.403, 2.83], [8.13, 10.04, 3.707], [2.423, 5.388, 8.271], [7.125, 2.028, 7.085], [9.448, 0.999, 2.075], [5.484, 0.729, 10.535], [3.843, 3.947, 6.438], [1.587, 3.899, 5.167], [3.378, 6.503, 5.451], [4.498, 3.636, 2.977], [1.72, 8.303, 9.335], [8.619, 10.46, 10.551], [3.473, 8.812, 1.398], [2.15, 4.594, 10.698], [4.941, 1.66, 5.139], [0.034, 5.058, 9.191], [7.588, 2.015, 3.939], [8.972, 0.528, 6.002], [0.3, 0.064, 4.481], [3.324, 5.866, 1.917], [1.035, 10.637, 8.526], [9.618, 5.634, 0.818], [1.148, 9.658, 2.281], [8.148, 5.034, 9.334]], "Si": [[9.294, 5.333, 2.373], [6.545, 4.705, 9.323], [1.013, 9.441, 3.899], [1.518, 4.345, 9.208], [9.52, 4.675, 10.198], [2.609, 10.167, 1.688], [7.009, 6.877, 3.061], [8.387, 9.465, 9.323], [0.639, 9.06, 8.429], [10.686, 7.547, 5.86], [0.624, 3.693, 3.874], [8.335, 1.051, 7.41], [5.471, 2.249, 0.37], [6.074, 7.62, 8.984]], "Ta": [[5.335, 2.778, 6.683], [3.815, 0.156, 4.731], [9.163, 0.985, 3.878], [6.513, 3.562, 3.25], [3.123, 3.993, 1.769], [2.444, 5.241, 6.311]]}}, "run_times": ["a learned potential's quench at 7 K/ps in LAMMPS, 4 melts to a run, 4 runs (401 atoms): 3,290 to 3,663 s each on 4 vCPUs (AMD EPYC).", "a learned potential's quench of 6 small cells in LAMMPS (80 atoms): 187 s on 4 vCPUs (AMD EPYC).", "r²SCAN relaxation, 6 runs (80 to 83 atoms): 44 to 101 s each on 16 vCPUs (AMD EPYC).", "r²SCAN single point, 6 runs (80 to 83 atoms): 10 to 14 s each on 16 vCPUs (AMD EPYC, Intel Xeon).", "HSE06 single point, 6 runs (80 to 83 atoms): 16 to 25 s each on 16 vCPUs (AMD EPYC, Intel Xeon)."]}